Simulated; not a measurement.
{"property": "cleavage with guests", "host": "CoSi2", "host_structure": "fluorite-type", "plane": "(1 1 1)", "guest": "Nb on Co sites", "coverage": "2.05 per nm², which is 1 in 4 of the plane's own cells", "series": ["The cleavage of fluorite-type CoSi2 on (1 1 1), with guests on Co sites, 1 in 4 cells", "The cleavage of fluorite-type CoSi2 on (1 1 1), with Nb on Co sites"], "definition": "The guests lie in an ordered sheet at the cut. The work of separation is the energy to part the crystal at a cut, per unit area, and so is the sum of the two new faces' energies. The rigid one moves the two sides apart with no atom relaxed, and the traction is its slope with the opening. The relaxed work's change for each guest is the guest's energy on the new face less that in the crystal, which is the segregation energy in Rice and Wang's theory of embrittlement. A negative one weakens the crystal. The number of guests is fixed, as in a fast fracture, and every cell is neutral. The relaxed work takes them from their lowest form in the crystal to their lowest on a face, and the rigid one parts the crystal as it has relaxed around them. The rigid values are those of one cut. The cut one layer further along, or one that leaves the guests on the other half, can be weaker. Other defects of the same atoms in the crystal, such as an interstitial guest beside a vacancy, weren't searched, and may be lower. The z axis is the plane's normal, so a slab's upper face is (1 1 1).", "method": "r²SCAN in VASP 6.6.1 (a patched build), on 48 sites that are 12.3 Å thick, in a cell of 7.51 × 7.51 Å at 60°, with about 12.5 Å of vacuum once they're apart. The learned potential PET-MAD ranked the plane's cuts, of which r²SCAN's lowest was taken, and searched the clean faces for a reconstruction in this cell. It then relaxed the guest from the faces' outermost Co sites, and from each sort of Co site in the crystal, in 22 relaxations. r²SCAN relaxed the lowest forms, and every value and structure here is DFT's. In the crystal the plane's lattice and the cell's lean were held, and its height relaxed on the coarser mesh, so the traction at no opening isn't quite zero. Moments were tried with the guest in the crystal and on a face. In the guest's relaxations, the host's own atoms were given moments only on a face whose clean form has some. Proposed forms in which a layer peels off were left out, since in a metastable crystal they begin another phase. So were clean faces on which the search's heat or hard shakes had put an atom on another element's site, or sunk one metal below another, which takes diffusion. The slab's middle, with 16 of its atoms, was held as in the crystal. The rest was relaxed on 12 k-points, and the energy is on 36 k-points, with Methfessel–Paxton smearing of 0.2 eV and, where its faces differ, a dipole correction. A relaxation had that only if the slab has a gap and its two vacuum levels differ by over 1 eV. The closed cell has the same points in the plane, and its cut was opened by lengthening its third vector, with fewer points along that as it opens, which can move the curve's tail by up to 3% of the work. All values are from plane waves to 600 eV and the PAW datasets Co_sv_GW, Si and Nb_sv_GW. Stresses were corrected for the basis's Pulay stress. Moments, parallel on each face, were tried on any d elements among the atoms that lose bonds. A magnetic state is given if it's over 4 meV lower, so where moments are just setting in, a traction can be too high by a few per cent of the peak. PBEsol, RPBE and r²SCAN+rVV10 repeated the key energies, and the traction at r²SCAN's peak, as single points on its structures, strained to their own lattices, but for r²SCAN+rVV10, which is on r²SCAN's. The other functionals had the starting moments of r²SCAN's magnetic states, and tried no others. Bader's charges are from critic2. Neighbours are listed out to 2.81 Å, or to 1.22 times the nearest one's distance if that is more, and gaps are those on the k-mesh. There is no spin–orbit coupling, zero-point motion or temperature.", "known_errors": "Values of this sort haven't been checked against measurements. In a few tests, a finer k-mesh, a thicker slab or single points in a second code, our DFT code, moved a guest's change in the relaxed work by about 0.01 eV, or under 1% of its cell's work. A harder search of 9 random cases moved none by over 0.01 eV. Those forms are included, but a face, or a guest on a site, may have a lower one too. The changes in the rigid work and the traction depend far more on the guest's form, and on how it lies to the cut: with N in AlN, two equally low forms give the first as 0.0 and −1.0 eV. ", "agreement_on_that_change": "The methods agree on the sign. They span 0.29 eV, or 25% of their mean size.", "change_in_the_rigid_work_eV_per_guest": {"r2SCAN": -0.52, "PBEsol": -0.39, "RPBE": -0.34, "r2SCAN+rVV10": -0.51}, "change_in_the_peak_traction_percent": {"r2SCAN": -5.5, "PBEsol": -3.5, "RPBE": -3.1, "r2SCAN+rVV10": -5.7}, "agreement_on_the_traction's_change": "The methods agree on the sign. They span 2.6 percentage points, or 58% of their mean size.", "relaxed_work_of_separation_J_per_m2": {"with_guests": {"r2SCAN": 2.94, "PBEsol": 3.05, "RPBE": 2.31, "r2SCAN+rVV10": 3.42}, "clean": {"r2SCAN": 3.36, "PBEsol": 3.42, "RPBE": 2.63, "r2SCAN+rVV10": 3.84}}, "peak_traction_GPa": {"with_guests": {"r2SCAN": 29.0, "PBEsol": 28.1, "RPBE": 24.4, "r2SCAN+rVV10": 30.0}, "clean": {"r2SCAN": 30.7, "PBEsol": 29.2, "RPBE": 25.2, "r2SCAN+rVV10": 31.8}}, "cut": {"bonds_broken_in_the_cell": "8 Co–Si of 2.30 Å, 12 Si–Si of 2.66 Å", "outermost_atoms": "4 Si on both faces", "gap_between_its_atomic_planes_ang": 1.53}, "perfect_crystal_r2SCAN": {"space_group": "Fm-3m (225)", "conventional_cell_to_which_the_indices_refer": {"a_ang": 5.313}, "atoms": [{"element": "Si", "neighbours_ang": "4 Co at 2.300, 6 Si at 2.656", "bader_charge_e": 0.61}, {"element": "Co", "neighbours_ang": "8 Si at 2.300", "bader_charge_e": -1.22}]}, "guest_in_the_crystal_r2SCAN": {"distance_from_the_cut's_middle_ang": 1.3, "neighbours_ang": "1 Si at 2.456, 1 Si at 2.500, 1 Si at 2.514, 1 Si at 2.566, 1 Si at 2.581, 1 Si at 2.607, 1 Si at 2.618, 1 Si at 2.688", "bader_charge_e": 0.73, "expansion_along_the_normal_ang": 0.16, "starts_on_the_coarser_mesh": [{"start": "one of the search's", "energy_eV": 1.17, "distance_from_the_cut's_middle_ang": 1.66, "neighbours_ang": "6 Si at 2.553, 2 Si at 2.575"}, {"start": "one of the search's", "ended": "as the one given"}], "structure": {"cell_ang": [[7.513, 0.0, 0.0], [3.757, 6.507, 0.0], [-3.757, -2.169, 12.427]], "atoms_ang": ["Si -0.270 0.101 1.140", "Co 1.691 1.163 1.399", "Si -1.948 -1.127 2.414", "Si 1.819 1.118 3.826", "Co 3.700 2.199 4.586", "Si 0.003 0.001 5.437", "Si 3.759 2.180 6.918", "Co 5.587 3.340 7.691", "Si 1.970 0.956 8.508", "Si 5.524 3.447 9.972", "Si 3.858 2.120 11.645", "Si 1.873 3.388 0.741", "Co 3.783 4.415 1.414", "Si -0.128 2.200 2.437", "Si 3.759 4.364 3.827", "Co 5.633 5.468 4.597", "Si 1.851 3.234 5.479", "Si 5.702 5.471 6.903", "Co 7.628 6.533 7.698", "Si 3.696 4.336 8.516", "Si 7.885 6.586 9.956", "Co 9.688 7.905 10.798", "Si 5.427 5.226 11.875", "Si 3.607 -0.015 0.835", "Co 5.390 1.089 1.769", "Si 1.863 -1.045 2.324", "Si 5.616 1.078 4.015", "Co 7.489 2.181 4.689", "Si 3.759 0.017 5.403", "Si 7.488 2.185 6.965", "Co 9.373 3.163 7.819", "Si 5.726 1.188 8.460", "Si 9.546 2.854 10.050", "Co 11.057 4.296 10.899", "Si 7.930 1.818 11.616", "Si 5.674 3.152 0.851", "Co 7.482 4.319 1.547", "Si 3.567 2.262 2.303", "Si 7.492 4.341 3.903", "Co 9.404 5.381 4.681", "Si 5.599 3.291 5.394", "Si 9.435 5.357 6.972", "Co 11.306 6.493 7.744", "Si 7.503 4.368 8.480", "Si 11.404 6.446 10.014", "Co 13.464 7.162 10.898", "Si 9.610 5.833 11.612", "Nb 7.703 4.280 11.160"]}}, "guest_on_a_face_r2SCAN": {"face": "upper", "height_over_the_host's_outermost_atom_ang": -0.4, "neighbours_ang": "3 Si at 2.566, 3 Si at 2.600, 1 Si at 2.683", "bader_charge_e": 0.9, "work_function_eV": {"upper_face": 4.78, "lower_face": 5.22}, "starts_on_the_coarser_mesh": [{"start": "one of the search's", "ended": "as the one given"}], "structure": {"cell_ang": [[7.513, 0.0, 0.0], [3.757, 6.507, 0.0], [0.0, 0.0, 23.2]], "atoms_ang": ["Si 0.001 -0.001 6.365", "Co 1.879 1.084 7.022", "Si -1.876 -1.084 7.786", "Si 1.878 1.085 9.317", "Co 3.758 2.168 10.084", "Si 0.001 -0.001 10.851", "Si 3.758 2.168 12.385", "Co 5.636 3.253 13.151", "Si 1.834 1.130 13.867", "Si 5.729 2.938 15.404", "Si 3.758 2.168 16.799", "Si 1.878 3.252 6.375", "Co 3.758 4.337 7.022", "Si 0.001 2.167 7.786", "Si 3.759 4.337 9.317", "Co 5.636 5.422 10.084", "Si 1.879 3.253 10.851", "Si 5.636 5.422 12.385", "Co 7.514 6.506 13.151", "Si 3.820 4.354 13.867", "Si 7.195 6.583 15.404", "Co 9.180 7.196 16.185", "Si 5.543 5.931 17.075", "Si 3.759 -0.001 6.375", "Co 5.636 1.084 7.022", "Si 1.878 -1.085 7.786", "Si 5.636 1.083 9.317", "Co 7.514 2.168 10.084", "Si 3.758 -0.001 10.851", "Si 7.514 2.168 12.385", "Co 9.393 3.253 13.151", "Si 5.619 1.021 13.867", "Si 9.619 3.491 15.404", "Co 11.719 4.351 16.185", "Si 7.120 1.833 17.075", "Si 5.636 3.254 6.375", "Co 7.514 4.337 7.033", "Si 3.758 2.168 7.784", "Si 7.514 4.337 9.326", "Co 9.393 5.422 10.084", "Si 5.636 3.253 10.851", "Si 9.393 5.422 12.385", "Co 11.271 6.506 13.151", "Si 7.514 4.337 13.991", "Si 11.271 6.506 15.421", "Co 12.914 7.972 16.185", "Si 9.880 5.248 17.075", "Nb 7.514 4.337 16.674"]}}, "clean_slab_r2SCAN": {"work_function_eV": 5.18, "largest_move_from_the_crystal's_sites_ang": 0.13}, "rigid_opening_with_guests_r2SCAN": {"columns": ["opening_ang", "energy_J_per_m2", "traction_GPa"], "rows": ["0 | 0.0 | 0.13", "0.25 | 0.379 | 25.3", "0.45 | 0.935 | 29.0", "0.65 | 1.493 | 26.3", "0.9 | 2.069 | 19.8", "1.4 | 2.758 | 8.59", "2.2 | 3.123 | 2.45", "apart | 3.313 | –"]}, "rigid_opening_clean_r2SCAN": {"columns": ["opening_ang", "energy_J_per_m2", "traction_GPa"], "rows": ["0 | 0.0 | 0.26", "0.25 | 0.413 | 27.4", "0.45 | 1.008 | 30.7", "0.65 | 1.592 | 27.8", "0.9 | 2.206 | 21.7", "1.4 | 2.965 | 8.74", "2.2 | 3.303 | 2.13", "apart | 3.483 | –"]}, "run_times": ["r²SCAN relaxation of the crystal, in VASP (3 atoms): 308 s on 16 vCPUs (AMD EPYC).", "a search of cuts and their faces on the learned potential PET-MAD (12 atoms): 137 s on 16 vCPUs (AMD EPYC).", "r²SCAN relaxation of a slab, in VASP (12 atoms): 351 s on 16 vCPUs (AMD EPYC).", "r²SCAN trial of moments, in VASP (12 atoms): 298 s on 16 vCPUs (AMD EPYC).", "r²SCAN relaxation of a slab, from a shake, in VASP (12 atoms): 1,042 s on 16 vCPUs (AMD EPYC).", "a search of faces in a wider cell on the learned potential PET-MAD (48 atoms): 254 s on 16 vCPUs (Intel Xeon).", "r²SCAN relaxation of a slab, in VASP, 2 runs (48 atoms): 538 to 2,888 s each on 32 vCPUs (AMD EPYC, Intel Xeon).", "r²SCAN trial of moments, in VASP, 3 runs (48 atoms): 1,519 to 3,020 s each on 32 vCPUs (AMD EPYC).", "r²SCAN relaxation of a slab, from a shake, in VASP (48 atoms): 2,928 s on 32 vCPUs (AMD EPYC).", "a search of a guest's sites on the learned potential PET-MAD (48 atoms): 186 s on 16 vCPUs (AMD EPYC).", "r²SCAN single point of the closed cell, in VASP, 3 runs (48 atoms): 535 to 5,709 s each on 32 vCPUs (AMD EPYC, Intel Xeon).", "r²SCAN single point of a slab, in VASP, 4 runs (48 atoms): 1,134 to 9,789 s each on 32 vCPUs (AMD EPYC).", "r²SCAN single point of a partly opened cut, in VASP, 12 runs (48 atoms): 600 to 5,883 s each on 32 vCPUs (AMD EPYC, Intel Xeon).", "PBEsol relaxation of the crystal, in VASP (3 atoms): 21 s on 16 vCPUs (AMD EPYC).", "PBEsol single point of the closed cell, in VASP, 2 runs (48 atoms): 426 to 2,238 s each on 32 vCPUs (AMD EPYC).", "PBEsol single point of a slab, in VASP, 4 runs (48 atoms): 687 to 2,618 s each on 32 vCPUs (AMD EPYC, Intel Xeon).", "PBEsol single point of a partly opened cut, in VASP, 2 runs (48 atoms): 433 to 2,651 s each on 32 vCPUs (AMD EPYC).", "RPBE relaxation of the crystal, in VASP (3 atoms): 29 s on 16 vCPUs (AMD EPYC).", "RPBE single point of the closed cell, in VASP, 2 runs (48 atoms): 679 to 2,702 s each on 32 vCPUs (AMD EPYC).", "RPBE single point of a slab, in VASP, 4 runs (48 atoms): 578 to 2,281 s each on 32 vCPUs (AMD EPYC, Intel Xeon).", "RPBE single point of a partly opened cut, in VASP, 2 runs (48 atoms): 501 to 2,935 s each on 32 vCPUs (AMD EPYC).", "r²SCAN+rVV10 single point of the closed cell, in VASP, 2 runs (48 atoms): 1,139 to 3,296 s each on 32 vCPUs (AMD EPYC).", "r²SCAN+rVV10 single point of a slab, in VASP, 4 runs (48 atoms): 1,374 to 4,930 s each on 32 vCPUs (AMD EPYC, Intel Xeon).", "r²SCAN+rVV10 single point of a partly opened cut, in VASP, 2 runs (48 atoms): 1,111 to 3,656 s each on 32 vCPUs (AMD EPYC).", "r²SCAN relaxation of the crystal with its guest, in VASP, 2 runs (48 atoms): 2,144 to 4,916 s each on 32 vCPUs (AMD EPYC)."]}